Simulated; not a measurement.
{"film": "amorphous In–Zn oxide (In:Zn = 1:2)", "defect": "one H in an oxygen vacancy", "series": "Single H atoms in oxygen vacancies in amorphous In–Zn oxide (In:Zn = 1:2), from site to site", "method": "Plane-wave PAW DFT in our DFT code, at the one k-point (¼, ¼, ¼) and at the film's own fixed lattice. r²SCAN found the structures, with the middle of a smooth cutoff at 330 eV in the searches and then at 540 eV. HSE06, DD-PBE0 and HISS are single points at those structures, at 510 eV. DD-PBE0 has 1/ε∞ = 0.249 of exact exchange, by the film's calculated ε∞, and HISS is a double range-separated hybrid. An even number of electrons was relaxed without spin, and then tested for a lower magnetic state in r²SCAN, but in the hybrids only at saddles with a narrow gap. \"HSE06, relaxed\" is no single point, but has each structure converged again in HSE06. At each charge DFT relaxed starting structures about the site, and for a full shell that stayed there a learned potential proposed more. The lowest form at the site was taken, which needn't be the lowest in the cell. Where hops were searched, it then settled, step by step, into any lower minimum that it reaches with its electrons kept, either over less than 0.2 eV or, if that minimum is no hop away, by a way no higher than its lowest hop. Values are for the settled form unless they say otherwise. Only forms with the H on metal were searched, and a hydroxyl beside trapped electrons may lie lower. Further electrons count as the defect's if a metal within 4.2 Å of the H has a good share of them, so their trap may be a new bond beside it. Some starts at −1 moved metals or an O by 1 to 3 Å to make room for one, and how fast such a form arises is unknown. The learned potential followed up only the first round of those starts, and only where that gave a new or lower form. A hop moves an O or H by over 1.5 Å to another site, or changes what an H is bonded to. It keeps any trapped electrons at every minimum and saddle on its way, and in r²SCAN has a barrier back of at least 0.15 eV. Its barrier is r²SCAN's highest saddle over the start, with no zero-point energy or correction for images. Where it has several, those within 0.1 eV of that one were tested too, and some lower ones, as where its prefactor is large. Its rate adds the waiting time over any of them that lengthens the wait by a quarter or more in some method. An untested one may still be the slowest. A rate is along that one way, and counts no time in any minimum but the start. A hop's end may fall further. A single hop may be undone, so these aren't the activation energies of diffusion. Climbing-image nudged elastic bands (NEBs) ran towards the likeliest neighbouring minima. A saddle was sought at each hump, and any that converged was relaxed down both sides, until saddles, or NEBs with no hump, joined the two ends, or a few rounds had run. The lowest hops found are given, with each sort of end in turn. Rates are from harmonic transition-state theory with quantum modes and no thermal expansion, times Skodje and Truhlar's tunnelling factor for a parabolic barrier. A prefactor is one saddle's rate divided by exp(−barrier/kT), so it includes the zero-point energy, which the barrier leaves out. Every method's rate has r²SCAN's prefactor, in which any other mode within 15 cm⁻¹ of zero counts as 15. The modes are the whole cell's, at the lower cutoff. Structures and charges are r²SCAN's. In, Ga and Zn count as bonded to O within 2.65, 2.35 and 2.5 Å, and to H within 2.45, 2.2 and 2.25. A bond to O is broken or made if it passes that by 0.15 Å on both sides. Coordinates are in Å from the O, the vacant site, the H or the middle of two H.", "film's_making": "The film is modelled by 7 cubic, periodic and stoichiometric cells of 156 atoms, with no surface and no hydrogen of their own. A learned potential cooled each from a melt, at 10 K/ps from 1,900 to 700 K, at no pressure. 1 more of this film's cells was dropped for beginning to crystallise. r²SCAN relaxed the cells to zero pressure, though a cube keeps a shear stress of about 1 GPa, and aged them: it put a vacancy (neutral, and +2) or a proton at each O, or a hydride beside each metal atom, relaxed, undid that and relaxed again, and kept any form that was over 0.04 eV lower with no O–O or metal–metal bond. A wider search can still find lower ones. A sputtered or ALD film isn't made so, and its structure may differ.", "known_errors": "At 34 sites r²SCAN's search was repeated with twice the effort and another seed. Of their 50 lowest barriers, 37 stayed within 0.05 eV. The rest moved by a median of 24%, and three several-fold, mostly as the defect began in another form. At the full cutoff and with opposite finite differences, 12 hops' r²SCAN prefactors moved by 0.08 of a decade (root mean square; 20%), but the harmonic approximation itself wasn't tested. Converged again in cells eight times as large, in r²SCAN at the lower cutoff, 61 barriers moved by 0.10 eV (root mean square; 12% of their mean), and most where the defect rearranges the film widely. Nine more had saddles whose filled level lay over r²SCAN's conduction edge or within 0.3 eV of it, and at least four of those ionised. Even with their electrons kept at the defect, the nine fell by 25% on average (17% in HSE06 at those structures), and two by over 75%. At the same structures, 31 r²SCAN barriers differed in VASP by 0.05 eV (root mean square; 6%). Against the RPA at the same structures, 36 barriers of defects with H were on average 12% lower in r²SCAN, and 7 to 8% in HSE06 and DD-PBE0, while HISS's scattered by 12%. For 24 of bare vacancies, the root mean square difference was 5% in HSE06 and DD-PBE0, 10% in r²SCAN and 14% in HISS.", "lab_check": "We found no measured barrier or rate that is known to be this defect's, so these values are unchecked. Models of films' anneals and transistors' drift that were built on like calculations have missed their tests against measurements.", "cell": {"atoms": "In24 Zn48 O84", "side_Å": 12.46, "film's_density_g/cm³": 6.17}, "site": "cell 1, site 98 (In4), an O that was chosen at random, apart from its cell's others", "charges": [{"charge": "+1", "start": {"vacant_O_site_in_the_perfect_film": {"its_metals_(and_how_many_O_each_has)": "In at 2.11 Å (5 O), In at 2.13 Å (5 O), In at 2.26 Å (6 O), In at 2.32 Å (6 O)", "Bader_charge_e": -1.29, "electron's_potential_energy_over_the_mean_at_O_eV": -0.45}, "hydrogen_is": "H on metal", "hydrogen": [{"nearest_O_Å": 2.668, "its_metals": "In at 1.86 Å (4 O), In at 1.99 Å (4 O)", "Bader_charge_e": -0.47}]}, "search": "36 relaxations at neighbouring places, 23 NEBs and 24 saddles", "hops": [{"hop": "from H on metal to a hydroxyl", "saddles_on_the_way": 1, "H_moves_Å": [3.12], "film's_change": {"furthest_move": "O by 0.52 Å", "move_over_0.5_Å": "1 O", "bonds_broken": "1 In–O", "bonds_made": "1 Zn–O"}, "saddle": {"its_unstable_mode_moves_most": "H", "hydrogen": [{"nearest_O_Å": 1.495, "its_metals": "In at 1.88 Å (4 O), In at 2.04 Å (4 O)", "Bader_charge_e": -0.13}], "atoms_within_3.5_Å_of_the_moving_H_xyz": "H 0.00 0.00 0.00; O -0.54 -1.31 0.49; In 1.80 -0.43 0.34; In -0.80 1.81 0.49; O -2.60 0.87 0.15; O -0.84 0.90 2.46; In -2.58 -1.21 -0.17; In -0.88 -1.31 2.74; O -0.18 0.98 -3.05; Zn 0.13 -3.18 0.45; O 1.97 -2.46 0.92; O 3.09 0.36 -1.20; In 1.80 1.16 -2.58; Zn -0.20 -1.03 -3.22; O -1.93 -1.45 -2.45", "imaginary_wavenumber_cm⁻¹": 1306}, "end": {"hydrogen_is": "a hydroxyl", "hydrogen": [{"nearest_O_Å": 0.972, "next_O_Å": 2.1, "between_those_O_Å": 2.85, "nearest_O's_metals": "Zn at 2.03 Å (4 O), In at 2.18 Å (6 O), In at 2.46 Å (4 O)", "Bader_charge_e": 0.57}], "trapped_electrons": {"of_the_highest_filled_level": "In with 4 O has 16% (and gains 0.57 e), In with 4 O has 15% (and gains 0.50 e)", "closest_of_those_metals": "In–In at 2.94 Å, against 3.56 in the perfect film"}}, "end_over_the_start_eV": {"r²SCAN": -0.05, "HSE06": -0.14, "DD-PBE0": -0.14, "HISS": -0.04, "HSE06, relaxed": -0.15}, "barrier_eV": {"r²SCAN": 1.32, "HSE06": 1.36, "DD-PBE0": 1.37, "HISS": 1.56, "HSE06, relaxed": 1.36}, "barrier's_range_across_methods": {"eV": 0.24, "percent_of_their_mean": 17}, "zero-point_change_eV": -0.06, "rates": {"100 °C": {"prefactor_THz": 390.0, "log10_of_the_rate_per_second": {"r²SCAN": -3.2, "HSE06": -3.8, "DD-PBE0": -3.9, "HISS": -6.4, "HSE06, relaxed": -3.8}, "range_in_decades": 3.2, "H's_rate_over_D's": 3.8}, "250 °C": {"prefactor_THz": 130.0, "log10_of_the_rate_per_second": {"r²SCAN": 1.4, "HSE06": 1.0, "DD-PBE0": 0.9, "HISS": -0.9, "HSE06, relaxed": 1.0}, "range_in_decades": 2.3, "H's_rate_over_D's": 2.1}, "400 °C": {"prefactor_THz": 94.0, "log10_of_the_rate_per_second": {"r²SCAN": 4.1, "HSE06": 3.8, "DD-PBE0": 3.7, "HISS": 2.3, "HSE06, relaxed": 3.8}, "range_in_decades": 1.8, "H's_rate_over_D's": 1.8}}}, {"hop": "from H on metal to a hydroxyl", "saddles_on_the_way": 1, "H_moves_Å": [2.51], "film's_change": {"furthest_move": "Zn by 0.89 Å", "move_over_0.5_Å": "2 Zn, 2 O and 1 In", "bonds_broken": "2 In–O and 3 Zn–O", "bonds_made": "2 In–O and 3 Zn–O"}, "saddle": {"its_unstable_mode_moves_most": "H", "hydrogen": [{"nearest_O_Å": 1.496, "its_metals": "In at 2.08 Å (3 O), In at 2.33 Å (4 O), In at 2.36 Å (5 O)", "Bader_charge_e": -0.1}], "atoms_within_3.5_Å_of_the_moving_H_xyz": "H 0.00 0.00 0.00; O 1.17 0.92 -0.13; In -2.04 -0.11 0.40; In 0.11 -2.31 0.31; In 0.34 -0.20 -2.32; O 1.48 -1.27 1.57; Zn 0.13 2.53 -0.52; In 1.32 1.09 1.96; O -1.88 1.89 -0.43; O 2.01 -1.11 -1.58; Zn 3.02 0.06 -0.45; O 0.01 1.86 -2.51; O 0.05 2.73 1.73; O -1.66 -0.51 -2.77; O -2.28 -0.54 2.52; O 0.05 -2.96 -1.82; O -1.97 -2.79 0.70", "imaginary_wavenumber_cm⁻¹": 1225}, "end": {"hydrogen_is": "a hydroxyl", "hydrogen": [{"nearest_O_Å": 0.982, "next_O_Å": 1.71, "between_those_O_Å": 2.6, "nearest_O's_metals": "Zn at 2.01 Å (5 O), In at 2.15 Å (5 O), Zn at 2.24 Å (4 O)", "Bader_charge_e": 0.58}], "trapped_electrons": {"of_the_highest_filled_level": "In with 3 O has 17% (and gains 0.62 e), In with 4 O has 11% (and gains 0.44 e)", "closest_of_those_metals": "In–In at 2.87 Å, against 3.56 in the perfect film"}}, "end_over_the_start_eV": {"r²SCAN": 0.0, "HSE06": 0.0, "DD-PBE0": 0.01, "HISS": 0.32}, "barrier_eV": {"r²SCAN": 1.35, "HSE06": 1.51, "DD-PBE0": 1.52, "HISS": 1.95, "HSE06, relaxed": 1.52}, "barrier's_range_across_methods": {"eV": 0.6, "percent_of_their_mean": 38}, "zero-point_change_eV": -0.15, "rates": {"100 °C": {"prefactor_THz": 9700.0, "log10_of_the_rate_per_second": {"r²SCAN": -2.3, "HSE06": -4.4, "DD-PBE0": -4.6, "HISS": -10.3, "HSE06, relaxed": -4.6}, "range_in_decades": 8.1, "H's_rate_over_D's": 3.4}, "250 °C": {"prefactor_THz": 2500.0, "log10_of_the_rate_per_second": {"r²SCAN": 2.4, "HSE06": 0.8, "DD-PBE0": 0.7, "HISS": -3.4, "HSE06, relaxed": 0.7}, "range_in_decades": 5.8, "H's_rate_over_D's": 2.1}, "400 °C": {"prefactor_THz": 1500.0, "log10_of_the_rate_per_second": {"r²SCAN": 5.1, "HSE06": 3.8, "DD-PBE0": 3.8, "HISS": 0.6, "HSE06, relaxed": 3.8}, "range_in_decades": 4.5, "H's_rate_over_D's": 1.7}}, "notes": ["At the end, relaxing in HSE06 led to another structure, with a move of 0.8 Å, so that has no value.", "Its prefactor is unusually large, as the modes are much softer at the saddle. The harmonic rate may be too high."]}, {"hop": "H moves among the metals", "saddles_on_the_way": 1, "H_moves_Å": [3.74], "film's_change": {"furthest_move": "Zn by 0.86 Å", "move_over_0.5_Å": "4 Zn and 4 O", "bonds_broken": "5 Zn–O", "bonds_made": "1 In–O and 5 Zn–O"}, "saddle": {"its_unstable_mode_moves_most": "H", "hydrogen": [{"nearest_O_Å": 1.986, "its_metals": "In at 1.75 Å (4 O), Zn at 1.90 Å (3 O), Zn at 2.02 Å (4 O)", "Bader_charge_e": -0.33}], "atoms_within_3.5_Å_of_the_moving_H_xyz": "H 0.00 0.00 0.00; In -0.92 -0.99 -1.11; Zn -0.52 1.79 0.37; O 0.94 1.03 1.42; Zn 1.61 -0.81 0.91; O 0.20 -2.22 0.37; O -1.31 1.27 -1.36; O 2.65 -0.03 -0.78; O 0.06 -1.45 -2.92; O -0.04 -1.46 3.00; Zn 2.54 2.00 -0.88; In 2.08 -1.22 -2.39; O -3.08 1.18 0.84; In 0.13 0.63 3.38; Zn -0.37 1.97 -2.85", "imaginary_wavenumber_cm⁻¹": 512}, "end": {"hydrogen_is": "H on metal", "hydrogen": [{"nearest_O_Å": 2.342, "its_metals": "In at 1.90 Å (4 O), In at 1.95 Å (4 O), Zn at 2.18 Å (4 O)", "Bader_charge_e": -0.43}]}, "end_over_the_start_eV": {"r²SCAN": 1.69, "HSE06": 1.71, "DD-PBE0": 1.72, "HISS": 1.87, "HSE06, relaxed": 1.71}, "barrier_eV": {"r²SCAN": 2.7, "HSE06": 2.8, "DD-PBE0": 2.81, "HISS": 3.11, "HSE06, relaxed": 2.79}, "barrier's_range_across_methods": {"eV": 0.41, "percent_of_their_mean": 14}, "zero-point_change_eV": -0.05, "rates": {"100 °C": {"prefactor_THz": 1200.0, "log10_of_the_rate_per_second": {"r²SCAN": -21.3, "HSE06": -22.7, "DD-PBE0": -22.9, "HISS": -26.9, "HSE06, relaxed": -22.7}, "range_in_decades": 5.6, "H's_rate_over_D's": 1.3}, "250 °C": {"prefactor_THz": 1100.0, "log10_of_the_rate_per_second": {"r²SCAN": -10.9, "HSE06": -11.9, "DD-PBE0": -12.0, "HISS": -14.9, "HSE06, relaxed": -11.9}, "range_in_decades": 4.0, "H's_rate_over_D's": 1.3}, "400 °C": {"prefactor_THz": 1100.0, "log10_of_the_rate_per_second": {"r²SCAN": -5.2, "HSE06": -5.9, "DD-PBE0": -6.0, "HISS": -8.2, "HSE06, relaxed": -5.9}, "range_in_decades": 3.1, "H's_rate_over_D's": 1.3}}, "notes": ["Its prefactor is unusually large, as the modes are much softer at the saddle. The harmonic rate may be too high."]}]}], "note_on_the_runs": "A run of rough relaxations has up to four, with the time of all and the steps of the longest.", "run_times": ["rough r²SCAN relaxations of a search, in our DFT code, 9 runs (156 atoms): 199 to 327 s each on 8 vCPUs (AMD EPYC).", "rough r²SCAN bands, with their saddles and descents, in our DFT code, 23 runs (156 atoms): 80 to 1,120 s each on 8 vCPUs (AMD EPYC, Intel Xeon).", "r²SCAN saddle search and single point, in our DFT code, 3 runs (156 atoms): 171 to 227 s each on 8 vCPUs (AMD EPYC, Intel Xeon).", "single points in HSE06, DD-PBE0, HISS, with the search for lower states, in our DFT code, 6 runs (156 atoms): 34 to 81 s each on one H200.", "HSE06 saddle search and single point, in our DFT code, 3 runs (156 atoms): 23 to 24 s each on one H200.", "r²SCAN relaxation and single point, in our DFT code, 3 runs (156 atoms): 143 to 180 s each on 8 vCPUs (AMD EPYC).", "HSE06 relaxation and single point, in our DFT code, 3 runs (156 atoms): 20 to 21 s each on one H200.", "the whole cell's rough r²SCAN force constants, by finite differences, in our DFT code, 4 runs (156 atoms): 136 to 178 s each on one H200."]}